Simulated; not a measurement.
{"formula": "CaSnB", "space_group": "P-6m2", "property": "Bader charges", "method": {"name": "r²SCAN, with Bader's analysis of the density", "program": "our DFT code", "known_error": "In our tests on over 100 crystals, our DFT code's and VASP's mean charges of an element differed by 0.01 e in the median, and by about 0.3 e at most, in perchlorates, where our DFT code's match a calculation with all the electrons."}, "notes": ["A Bader charge is not an oxidation state: in a salt it's usually smaller, and in an alloy it also counts how the atoms share the space.", "Our own script averages the atoms' charges, and gives any maximum of the density on a bond between two like atoms of a non-metal or metalloid to those atoms.", "Electrons between the atoms, as in an electride, count as an atom's unless the density has a maximum there.", "The values leave out spin–orbit coupling."], "values": {"mean_charges_e": {"Ca": 1.34, "Sn": -0.3, "B": -1.04}, "mean_basin_volumes_Å3": {"Ca": 14.5, "B": 18.5, "Sn": 27.4}}, "structure": {"cell": {"a": 3.933, "c": 4.505}, "sites": [["Ca", "1a", 0, 0, 0], ["B", "1d", "1/3", "2/3", 0.5], ["Sn", "1f", "2/3", "1/3", 0.5]], "relaxed_in": "r²SCAN", "starting_structure": "a guess, made by putting other elements into a known structure and scaling its cell"}, "ground_state": {"method": "r²SCAN", "program": "our DFT code", "energy_above_hull_meV_per_atom": 533, "magnetic_order": "none"}, "run_times": {"this_property": ["Our DFT code, r²SCAN single point with Bader charges (3 atoms, 4,335 k-points): 9 s on 4 vCPUs (AMD EPYC)."]}}